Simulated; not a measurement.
{"reaction": "Ru(cyclo[CHCHCHCHN])(EtCp) + C6H5OH → Ru(OC6H5)(EtCp) + cyclo[CHCHCHCHNH]", "site": "C6H5OH stands for a phenolic hydroxyl. The surface is an oxidised carbon mask, or a resist.", "what": "Exchange. It breaks Ru–N and H–O, and makes Ru–O and H–N.", "abbreviations": {"EtCp": "ethylcyclopentadienyl, C7H9"}, "about": "In area-selective deposition, unwanted growth often starts at a few sites or flaws of the surface that should stay bare. This is one first reaction at such a site, of a precursor, a fragment of one, an inhibitor, a co-reactant or a by-product. The second reactant is a small molecule that stands for one site of a surface, and its other groups only cap the bonds that would go on into the solid. It's free in the gas, so it lacks the solid's stiffness, crowding and neighbouring sites, and a cap that bends round and binds can set a value or a trend. Each molecule is taken as a monomer, though some dimerise, as many of Al's do. The entropies and rates are those of two free molecules, so they don't give a chance of sticking to a surface. The reaction was listed by rule, so the same pair may react faster in another way, and its molecules may never have been made. A complex may be held by a cap, and needn't be the lowest. Formulas show which atoms were joined at the start, and no multiple bonds.", "method": {"program": "PySCF 2.15.1, in Gaussian basis sets with density fitting. Elements beyond Kr have scalar-relativistic core potentials, and lighter ones no relativity.", "search": "The learned potential OrbMol-v2 searched each molecule's shapes, conformers and spins. It sought the path from random guesses with the bonds half made, and by drawing the free molecules together, and followed each saddle down on both sides. Isomers of one complex are taken to interconvert freely.", "structures": "The lowest few forms of each molecule and the lowest path's saddles were relaxed in ωB97X-D3(BJ), in def2-TZVP with def2-SVP on C and H. So were that path's intermediates, and the reactants' complex and the deepest one where the potential binds them by over 34 kJ/mol, in one whole spin. That functional also gave the harmonic vibrations (by finite differences), the dipoles, the Mayer bond orders and the Hirshfeld charges, whose free atoms are spherical, spin-restricted Hartree–Fock ones.", "energies": "Single points on those structures in def2-TZVPD, with no counterpoise correction. ωB97M-V is the main method, and each molecule has the spin that is lowest in it. Open shells are unrestricted, and so is a singlet saddle, pair's complex or molecule with a partly filled d shell, where ωB97X-D3(BJ) finds that lower. Those states were tested for stability only in that functional, from which the others start. The d⁰ molecules of Cr, Ru and Os were tested too, unless a doubt says otherwise, but are taken as open shells only where all four functionals prefer that by 8 kJ/mol or more, since exact exchange favours it. Other singlet molecules are restricted and untested. r²SCAN has no exact exchange, and usually puts barriers too low. Spin–orbit coupling is left out, but for the levels of free O, OH and halogen atoms, which are from separate first-order PBE0 runs in our DFT code.", "thermal_terms": "Ideal gases at 1 bar, of rigid rotors with unscaled harmonic vibrations, each in one conformer. The entropy of modes under about 100 cm⁻¹ is damped by Grimme's formula. All the methods share these terms.", "rates": "Transition-state theory from the free reactants over each saddle, with Eckart's tunnelling. That is in series with their meeting, as hard spheres 5 Å across, and with the products' parting, by detailed balance with such a meeting (or for a single product, with its falling apart at kT/h). They're forward rates, in the limit of high pressure, with any complex in a steady state. An error of 10 kJ/mol changes one eightfold at 300 °C. The shared entropies' error can be tenfold too, and isn't in the spread."}, "known_errors": ["Against measurements on small molecules, ωB97M-V missed three of our five marks. Its reaction enthalpies are off by 7 kJ/mol on average (8%) in 27 cases with no transition metal, which passed, and by 20 (24%) in 14 with one, which missed. Its 16 rates of abstraction are off threefold on average, which passed. Its 12 other rates are off twentyfold, and their changes between like cases by 106%, which missed. The worst are its only two of transition metals: Ti(NMe2)4 with NH3 is ten million times too slow, for no known reason, and Fe(CO)4 with H2, which changes spin, 20,000 times too fast. Its 20 activation energies are off by 7 kJ/mol (42%), which missed. In that order CCSD(T), which lacks that Ti case, is off by 6%, 16%, elevenfold, eightfold and 21%. Four more cases have no calculated rate. Nearly all the rates are of silanes and germanes, and none is of Mo, W, Ru, Rh or Ir, nor of an exchange between centres, a silylation, an addition to an oxo or a transfer of O.", "In 47 random cases with a rate, most of them small, a separate search from other random starts gave one over ten times higher in 1 (2%), by 300,000 times, and over ten times lower in 2.", "DFT refines only the potential's lowest saddle for a stage, unless that fails. ", "No site's model was checked against a measurement on a surface. So a small difference between two sites may be chance."], "molecules": {"Ru(cyclo[CHCHCHCHN])(EtCp)": {"spin": "singlet", "reacting_bonds": ["Ru–N 2.18 Å, order 0.42"], "charges_e": ["Ru +0.31"], "dipole_D": 1.69, "symmetry_number": 1}, "C6H5OH": {"spin": "singlet", "reacting_bonds": ["H–O 0.96 Å, order 0.96"], "dipole_D": 1.35, "symmetry_number": 1}, "Ru(OC6H5)(EtCp)": {"spin": "singlet", "reacting_bonds": ["Ru–O 2.03 Å, order 0.56"], "charges_e": ["Ru +0.33"], "dipole_D": 2.8, "symmetry_number": 1}, "cyclo[CHCHCHCHNH]": {"spin": "singlet", "reacting_bonds": ["H–N 1.00 Å, order 0.99"], "dipole_D": 1.93, "symmetry_number": 2}}, "reaction_enthalpy_at_298_K_kJ_mol": {"ωB97M-V": 129.1, "PW6B95-D3(BJ)": 124.5, "PBE0-D3(BJ)": 121.9, "r²SCAN-D4": 107.9, "range": "21.2 kJ/mol, 18% of their mean size", "signs": "agree"}, "of_which_zero_point_kJ_mol": -3.1, "reaction_entropy_at_298_K_J_mol_K": 0.4, "ωB97M-V_reaction_free_energy_at_1_bar_kJ_mol": {"100 °C": 129.3, "200 °C": 129.8, "300 °C": 130.3, "400 °C": 130.9}, "paths": [{"whole_spin": "singlet", "tries": 248, "path": "The lowest found. A lower one may exist.", "stages": [{"saddle_between": "the reactants' complex and the products' complex, by descents on the potential, whose saddle is like this one", "imaginary_mode_cm-1": "1087i", "enthalpy_over_the_free_reactants_at_298_K_kJ_mol": {"ωB97M-V": 90.6, "PW6B95-D3(BJ)": 94.0, "PBE0-D3(BJ)": 84.9, "r²SCAN-D4": 69.3, "range": "24.7 kJ/mol, 29% of their mean size", "signs": "agree"}, "of_which_zero_point_kJ_mol": -9.7, "entropy_at_298_K_J_mol_K": -180.3, "parting": ["Ru–N 2.86 Å, order 0.04", "H–O 1.28 Å, order 0.38"], "forming": ["Ru–O 2.22 Å, order 0.32", "H–N 1.21 Å, order 0.59"], "charge_on_the_first_reactants_atoms_e": 0.15, "structure_Å": "Ru 0.00 0.00 0.00; C -2.02 1.06 -2.92; H -2.31 1.82 -3.67; H -2.70 0.21 -3.03; H -2.18 1.48 -1.92; C -0.56 0.64 -3.11; H 0.10 1.53 -3.08; H -0.42 0.19 -4.11; C -0.07 -0.34 -2.08; C -0.86 -1.33 -1.40; H -1.94 -1.47 -1.51; C -0.01 -2.06 -0.52; H -0.31 -2.87 0.15; C 1.32 -1.53 -0.65; H 2.19 -1.86 -0.09; C 1.28 -0.48 -1.62; H 2.14 0.12 -1.95; C 0.87 2.08 0.20; H 1.38 2.41 -0.70; C 1.45 1.36 1.31; H 2.47 0.99 1.39; C 0.47 1.35 2.30; H 0.51 0.85 3.27; N -0.66 2.02 1.91; C -0.43 2.38 0.59; H -1.19 2.94 0.03; O -1.75 -0.02 1.37; H -1.50 1.14 1.86; C -2.98 -0.26 0.86; C -3.43 -1.58 0.72; H -2.78 -2.39 1.05; C -4.68 -1.85 0.17; H -5.02 -2.88 0.06; C -5.51 -0.80 -0.24; H -6.50 -1.01 -0.67; C -5.07 0.52 -0.09; H -5.72 1.35 -0.39; C -3.82 0.79 0.46; H -3.48 1.82 0.58"}], "lowest_complexes_found": [{"what": "the reactants' complex", "enthalpy_over_the_free_reactants_at_298_K_kJ_mol": {"ωB97M-V": -52.1, "PW6B95-D3(BJ)": -50.3, "PBE0-D3(BJ)": -53.4, "r²SCAN-D4": -51.7, "range": "3.1 kJ/mol, 6% of their mean size", "signs": "agree"}, "entropy_at_298_K_J_mol_K": -184.5, "parting": ["Ru–N 2.18 Å, order 0.36", "H–O 0.99 Å, order 0.95"], "forming": ["Ru–O 4.28 Å, order 0.00", "H–N 1.78 Å, order 0.06"], "charge_on_the_first_reactants_atoms_e": 0.1}]}], "rates": {"°C": [100, 200, 300, 400], "log10_rate_constant_cm3_per_molecule_and_s": {"ωB97M-V": [-28.7, -26.0, -24.2, -22.9], "PW6B95-D3(BJ)": [-29.2, -26.3, -24.5, -23.2], "PBE0-D3(BJ)": [-27.9, -25.3, -23.7, -22.5], "r²SCAN-D4": [-25.7, -23.6, -22.2, -21.3], "range": [3.5, 2.7, 2.3, 1.9]}, "ωB97M-V_log10_chance_per_collision": [-19.1, -16.4, -14.7, -13.5], "ωB97M-V_limited_at_300_°C_by": "a saddle", "ωB97M-V_tunnelling_factor_at_the_highest_saddle": [1.0, 1.0, 1.0, 1.0]}, "doubts": ["Some of these results are doubtful; see the notes after them."], "notes_on_the_results": {"doubts": ["In the product the new group has bent back and binds the metal again (Ru–C 2.29 Å, order 0.21; Ru–C 2.29 Å, order 0.36), which lowers its enthalpy and entropy. A surface may not allow that, unless it's by a neighbouring group of the site itself."]}, "run_times": ["search over shapes, conformers and spins, with the learned potential OrbMol-v2, 2 runs (26 to 29 atoms): 200 to 247 s each on 16 vCPUs (AMD EPYC).", "ωB97X-D3(BJ) relaxations and vibrations, and single points in four functionals, in PySCF (26 atoms): 8,035 s on 8 vCPUs (AMD EPYC).", "search over shapes, conformers and spins, with the learned potential OrbMol-v2, 2 runs (10 to 13 atoms): 26 to 37 s each on 4 vCPUs (AMD EPYC).", "ωB97X-D3(BJ) relaxations and vibrations, and single points in four functionals, in PySCF, 2 runs (10 to 13 atoms): 237 to 454 s each on 4 vCPUs (AMD EPYC, Intel Xeon).", "ωB97X-D3(BJ) relaxations and vibrations, and single points in four functionals, in PySCF (29 atoms): 6,965 s on 16 vCPUs (Intel Xeon).", "search for a reaction's path, with the learned potential OrbMol-v2, 2 runs (39 atoms): 5,184 to 5,656 s each on 16 vCPUs (AMD EPYC).", "ωB97X-D3(BJ) saddle search and vibrations, and single points in four functionals, in PySCF (39 atoms): 6,836 s on 32 vCPUs (AMD EPYC).", "ωB97X-D3(BJ) relaxation of a complex, its vibrations, and single points in four functionals, in PySCF (39 atoms): 8,185 s on 32 vCPUs (AMD EPYC)."]}